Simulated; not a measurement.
{"material": "P2₁2₁2₁ GeF₂(100) on P-3m1 MgI₂(01-11)", "family": "junctions of semiconductors and insulators", "design": {"substrate": "MgI2", "film": "GeF2", "fit": 1}, "method": "One abrupt interface between two stoichiometric slabs in vacuum, at 0 K, with the film strained to the substrate. Indices are on the axes of each space group's standard setting. Each crystal was relaxed beforehand in r²SCAN+rVV10 in VASP. The learned potential PET-MAD ranked its faces and endings, and with D3 chose the arrangement, and but for magnetic metals and some other magnets set the film's thinning and inner displacements and each slab's far face, which DFT holds as they are. r²SCAN+rVV10 in our DFT code (PAW, 480 eV, dipole correction) relaxed up to 6 Å on each side of the interface, and the same atoms of each slab alone, for up to three pairs of endings. The values are those of the pair with the highest work of separation less the cost of its two cuts, which is the potential's less what the bare slabs gain in DFT. Band edges are those of the unstrained bulk crystals in HSE06, plus any spin–orbit shift from r²SCAN in VASP, lined up by the atoms' potentials in each slab's middle, and followed to the interface along any field there.", "check_against_measurements": {"summary": "The valence offsets were compared with published measurements on 103 pairs, whatever face was measured, and the conduction offsets on 40, many of them derived from measured gaps. They were 0.91 and 0.93 eV off (root mean square). Half of the valence offsets were within 0.38 eV, but 19 missed by over 1 eV, and the worst by 3.9 eV. Sorted afterwards, those with a face that is said to be made neutral by a partly filled plane, or with a warning of a field, did no better than predicting no change, and those with a gap of over 6 eV were about 1.2 eV off. The work and the dipole are unchecked. About a fifth of the library was added after this comparison: most of its magnets, ordered alloys and semimetals, every crystal of over 24 atoms, and those with Pr, Nd or a noble gas.", "properties": {"valence offset": {"bar": "missed, with a mean error in a change of 0.92 eV, against a bar of 0.35 and 1.76 for predicting no change", "least_change_taken_as_resolved": "0.95 eV"}, "conduction offset": {"bar": "missed, with a mean error in a change of 0.70 eV, against a bar of 0.35 and 1.42 for predicting no change", "least_change_taken_as_resolved": "0.95 eV"}}}, "warnings": ["Nothing tests how far the two crystals would react in time, or whether this interface could be grown. Other faces, endings or oxygen contents can give very different values."], "caution": "Some of these results are doubtful; see the notes after them.", "substrate": {"formula": "MgI2", "space_group": "P-3m1", "lattice_lengths_A": [4.155, 4.155, 6.869], "face": "(01-11)", "cells_in_the_ending": 1, "outer_planes_before_relaxing": "MgI, I at 0.6 Å", "on_the_relaxed_bare_face": "each element's outermost atom lies at a depth of 0.0 Å for I and 0.8 Å for Mg", "hse06_gap_eV": 4.14, "r2scan_rvv10_gap_without_spin_orbit_coupling_eV": 4.08, "spin_orbit_coupling_included": true, "bare_ionisation_energy_eV": 6.65, "bare_electron_affinity_eV": 2.51}, "film": {"formula": "GeF2", "space_group": "P2_12_12_1", "lattice_lengths_A": [4.41, 5.09, 7.952], "face": "(100)", "cells_in_the_ending": 1, "outer_planes_before_relaxing": "Ge, F₂ at 0.9 Å, F₂ at 1.4 Å, Ge₂ at 2.2 Å", "on_the_relaxed_bare_face": "each element's outermost atom lies at a depth of 0.0 Å for Ge and 0.7 Å for F", "note": "The lattice lengths are the unstrained crystal's, and the bare levels the strained film's.", "hse06_gap_eV": 5.14, "r2scan_rvv10_gap_without_spin_orbit_coupling_eV": 4.42, "spin_orbit_coupling_included": true, "bare_ionisation_energy_eV": 7.15, "bare_electron_affinity_eV": 2.01}, "fit": "3 cells of GeF₂(100) on 4 of MgI₂(01-11), with [001] along [2-1-10], in 128.9 Å² and 234 atoms; the film is strained by +4.5% and +1.6% in the plane and −2.7% along its normal", "values": {"valence_offset_eV": -1.05, "conduction_offset_eV": -0.05, "work_of_separation_J_per_m2": 0.18, "shortest_distance_across_A": 1.98, "interface_dipole_eV": -0.55, "alignment": "between types I and II, as the two conduction edges are nearly level"}, "standard_errors": {}, "definitions": {"valence_offset_eV": "The film's valence edge less the substrate's.", "conduction_offset_eV": "The film's conduction edge less the substrate's.", "work_of_separation_J_per_m2": "The energy to part the interface into two relaxed slabs, with the film still strained.", "shortest_distance_across_A": "The shortest distance between an atom of the substrate and one of the film.", "interface_dipole_eV": "How far joining raises the film's levels against the substrate's, from where a common vacuum level puts them."}, "search": ["the learned potential PET-MAD, with D3's dispersion, relaxed 32 placings, and has a work of separation of 0.19 J/m² for this one", "MgI₂ ends, before relaxing and in one cell of its face, in MgI, I at 0.6 Å", "GeF₂ ends, before relaxing and in one cell of its face, in Ge, F₂ at 0.9 Å, F₂ at 1.4 Å, Ge₂ at 2.2 Å", "GeF₂ is chiral, and the search may have laid it in either hand"], "other_endings": [], "bonding": "shortest distance across 1.98 Å (F–Mg, the film's atom first); contacts within 1.17 times their covalent radii and 0.7 Å of both atoms' shortest: F–Mg 0.8 per nm² at 1.98 Å, Ge–Mg 0.8 per nm² at 2.94 Å", "structure": {"cell_A": [[-8.311, 0.0, 0.0], [0.0, -15.51, 0.0], [0.0, 0.0, 53.76]], "symbols": "I Mg I I Mg I I Mg I I Mg I I Mg I I Mg I I Mg I I Mg I I Mg I I Mg I I Mg I I Mg I I Mg I I Mg I I Mg I I Mg I I Mg I I Mg I I Mg I I Mg I I Mg I I Mg I I Mg I I Mg I Ge F F F F Ge Ge F F F F Ge Ge F F F F Ge Ge F F F F Ge Ge F F F F Ge Ge F F F F Ge Ge F F F F Ge Ge F F F F Ge Ge F F F F Ge Ge F F F F Ge Ge F F F F Ge Ge F F F F Ge Ge F F F F Ge Ge F F F F Ge Ge F F F F Ge Ge F F F F Ge Ge F F F F Ge Ge F F F F Ge Ge F F F F Ge Ge F F F F Ge Ge F F F F Ge Ge F F F F Ge Ge F F F F Ge Ge F F F F Ge Ge F F F F Ge Ge F F F F Ge Ge F F F F Ge", "substrate_atoms": 72, "positions_from_the_learned_potential_A": [[-4.16, -5.26, 7.27], [-2.08, -6.95, 8.08], [-2.08, -1.34, 8.17], [-2.08, -6.76, 10.9], [-2.08, -1.07, 11.07], [-4.15, -3.09, 11.35], [-2.08, -0.71, 13.97], [-4.16, -2.75, 14.26], [-2.08, -4.78, 14.55], [-4.16, -2.38, 17.15], [-2.08, -4.42, 17.44], [-4.16, -6.45, 17.73], [-2.07, -4.08, 20.34], [-4.17, -6.07, 20.65], [-4.17, -0.39, 20.82], [-4.09, -5.76, 23.58], [-6.21, -7.8, 24.05], [-2.17, -1.89, 24.4], [-2.08, -13.01, 7.27], [-0.01, -14.71, 8.08], [-0.0, -9.1, 8.17], [-8.31, -14.51, 10.9], [-8.31, -8.83, 11.07], [-2.08, -10.84, 11.35], [-8.31, -8.47, 13.97], [-2.08, -10.5, 14.26], [-0.0, -12.53, 14.55], [-2.08, -10.14, 17.15], [0.0, -12.17, 17.44], [-2.08, -14.2, 17.73], [-0.0, -11.83, 20.34], [-2.09, -13.84, 20.64], [-2.09, -8.15, 20.72], [-2.14, -13.54, 23.56], [-4.26, -0.17, 23.63], [-8.23, -9.78, 23.88], [-0.0, -5.26, 7.27], [-6.24, -6.95, 8.08], [-6.23, -1.34, 8.17], [-6.23, -6.76, 10.9], [-6.23, -1.07, 11.07], [-8.31, -3.09, 11.35], [-6.23, -0.71, 13.97], [-8.31, -2.75, 14.26], [-6.23, -4.78, 14.55], [-8.31, -2.38, 17.15], [-6.23, -4.42, 17.44], [-0.0, -6.45, 17.73], [-6.23, -4.04, 20.35], [-8.26, -6.12, 20.6], [-0.03, -0.37, 20.91], [-0.03, -5.8, 23.47], [-2.04, -7.94, 23.49], [-6.28, -1.95, 24.29], [-6.24, -13.01, 7.27], [-4.16, -14.71, 8.08], [-4.16, -9.1, 8.17], [-4.15, -14.51, 10.9], [-4.16, -8.83, 11.07], [-6.23, -10.84, 11.35], [-4.16, -8.47, 13.97], [-6.23, -10.5, 14.26], [-4.16, -12.53, 14.55], [-6.23, -10.14, 17.15], [-4.16, -12.17, 17.44], [-6.23, -14.2, 17.73], [-4.17, -11.83, 20.36], [-6.25, -13.84, 20.65], [-6.17, -8.09, 20.93], [-6.23, -13.53, 23.59], [-0.02, -0.12, 23.78], [-4.04, -9.62, 24.48], [-7.5, -12.49, 46.49], [-0.34, -11.19, 45.75], [-2.28, -14.52, 45.52], [-6.14, -11.98, 45.42], [-8.04, -13.79, 45.16], [-5.03, -9.86, 44.36], [-1.08, -15.0, 44.32], [-3.79, -11.14, 43.65], [-1.72, -12.81, 43.3], [-6.23, -10.25, 43.05], [-4.2, -13.73, 43.03], [-7.25, -12.4, 42.01], [-3.1, -12.42, 42.18], [-0.18, -11.21, 41.23], [-2.23, -14.61, 41.11], [-6.05, -12.06, 40.67], [-8.04, -13.8, 40.74], [-5.09, -9.88, 39.88], [-0.97, -14.94, 39.85], [-3.81, -11.03, 39.05], [-1.8, -12.85, 38.97], [-6.3, -10.16, 38.53], [-4.29, -13.6, 38.61], [-7.26, -12.35, 37.72], [-3.08, -12.45, 37.7], [-0.22, -11.18, 36.9], [-2.25, -14.54, 36.83], [-6.05, -12.06, 36.38], [-8.04, -13.8, 36.45], [-5.09, -9.88, 35.59], [-0.97, -14.94, 35.56], [-3.81, -11.03, 34.76], [-1.8, -12.85, 34.68], [-6.3, -10.16, 34.24], [-4.29, -13.6, 34.32], [-7.26, -12.35, 33.43], [-3.08, -12.45, 33.41], [-0.22, -11.18, 32.62], [-2.25, -14.63, 32.47], [-6.03, -12.04, 32.13], [-8.08, -13.76, 32.1], [-5.08, -9.81, 31.19], [-0.94, -14.99, 31.25], [-4.01, -11.16, 30.24], [-1.98, -12.86, 30.18], [-6.44, -10.1, 30.02], [-4.44, -13.71, 29.62], [-7.09, -12.27, 29.02], [-3.24, -12.43, 28.94], [-0.09, -11.0, 28.23], [-1.99, -14.55, 27.3], [-5.88, -11.8, 27.83], [-7.87, -13.6, 27.56], [-0.41, -14.96, 26.62], [-7.5, -2.15, 46.49], [-0.34, -0.85, 45.75], [-2.28, -4.18, 45.52], [-6.14, -1.64, 45.42], [-8.04, -3.45, 45.16], [-5.03, -15.03, 44.36], [-1.08, -4.66, 44.32], [-3.79, -0.8, 43.65], [-1.72, -2.47, 43.3], [-6.23, -15.42, 43.05], [-4.2, -3.39, 43.03], [-7.25, -2.06, 42.01], [-3.1, -2.08, 42.18], [-0.18, -0.87, 41.23], [-2.23, -4.27, 41.11], [-6.05, -1.72, 40.67], [-8.04, -3.46, 40.74], [-5.09, -15.05, 39.88], [-0.97, -4.6, 39.85], [-3.81, -0.7, 39.05], [-1.8, -2.51, 38.97], [-6.3, -15.33, 38.53], [-4.29, -3.26, 38.61], [-7.26, -2.01, 37.72], [-3.08, -2.11, 37.7], [-0.22, -0.84, 36.9], [-2.25, -4.2, 36.83], [-6.05, -1.72, 36.38], [-8.04, -3.46, 36.45], [-5.09, -15.05, 35.59], [-0.97, -4.6, 35.56], [-3.81, -0.7, 34.76], [-1.8, -2.51, 34.68], [-6.3, -15.33, 34.24], [-4.29, -3.26, 34.32], [-7.26, -2.01, 33.43], [-3.08, -2.11, 33.41], [-0.22, -0.84, 32.62], [-2.21, -4.26, 32.44], [-6.02, -1.63, 32.13], [-8.03, -3.41, 32.11], [-5.14, -15.04, 31.12], [-0.9, -4.64, 31.24], [-4.0, -0.78, 30.22], [-1.93, -2.43, 30.25], [-6.5, -15.4, 29.97], [-4.37, -3.36, 29.65], [-7.19, -2.04, 28.89], [-3.14, -2.09, 28.93], [-0.1, -0.7, 28.03], [-2.01, -4.39, 28.2], [-5.91, -1.61, 27.76], [-8.03, -3.31, 27.42], [-1.01, -4.48, 26.71], [-7.5, -7.32, 46.49], [-0.34, -6.02, 45.75], [-2.28, -9.35, 45.52], [-6.14, -6.81, 45.42], [-8.04, -8.62, 45.16], [-5.03, -4.69, 44.36], [-1.08, -9.83, 44.32], [-3.79, -5.97, 43.65], [-1.72, -7.64, 43.3], [-6.23, -5.08, 43.05], [-4.2, -8.56, 43.03], [-7.25, -7.23, 42.01], [-3.1, -7.25, 42.18], [-0.18, -6.04, 41.23], [-2.23, -9.44, 41.11], [-6.05, -6.89, 40.67], [-8.04, -8.63, 40.74], [-5.09, -4.71, 39.88], [-0.97, -9.77, 39.85], [-3.81, -5.86, 39.05], [-1.8, -7.68, 38.97], [-6.3, -4.99, 38.53], [-4.29, -8.43, 38.61], [-7.26, -7.18, 37.72], [-3.08, -7.28, 37.7], [-0.22, -6.01, 36.9], [-2.25, -9.37, 36.83], [-6.05, -6.89, 36.38], [-8.04, -8.63, 36.45], [-5.09, -4.71, 35.59], [-0.97, -9.77, 35.56], [-3.81, -5.86, 34.76], [-1.8, -7.68, 34.68], [-6.3, -4.99, 34.24], [-4.29, -8.43, 34.32], [-7.26, -7.18, 33.43], [-3.08, -7.28, 33.41], [-0.22, -6.01, 32.62], [-2.24, -9.42, 32.43], [-6.02, -6.87, 32.14], [-8.06, -8.58, 32.1], [-5.16, -4.71, 31.03], [-0.9, -9.8, 31.24], [-3.82, -5.92, 30.32], [-1.79, -7.58, 30.12], [-6.32, -5.17, 29.76], [-4.32, -8.48, 29.88], [-7.15, -7.58, 27.72], [-3.15, -7.25, 28.98], [-8.24, -6.05, 27.5], [-2.38, -9.59, 28.28], [-6.5, -7.4, 25.95], [-0.33, -8.6, 27.05], [-1.41, -10.34, 26.96]], "relaxed_positions_A": [[-4.16, -5.26, 7.27], [-2.08, -6.95, 8.08], [-2.08, -1.34, 8.17], [-2.08, -6.76, 10.9], [-2.08, -1.07, 11.07], [-4.15, -3.09, 11.35], [-2.08, -0.71, 13.97], [-4.16, -2.75, 14.26], [-2.08, -4.78, 14.55], [-4.16, -2.38, 17.15], [-2.08, -4.42, 17.44], [-4.16, -6.45, 17.73], [-2.07, -4.08, 20.36], [-4.17, -6.07, 20.66], [-4.18, -0.38, 20.86], [-4.1, -5.75, 23.62], [-6.21, -7.76, 24.09], [-2.19, -1.9, 24.46], [-2.08, -13.01, 7.27], [-0.01, -14.71, 8.08], [-0.0, -9.1, 8.17], [-8.31, -14.51, 10.9], [-8.31, -8.83, 11.07], [-2.08, -10.84, 11.35], [-8.31, -8.47, 13.97], [-2.08, -10.5, 14.26], [0.0, -12.53, 14.55], [-2.08, -10.14, 17.15], [0.0, -12.17, 17.44], [-2.08, -14.2, 17.73], [-0.01, -11.82, 20.36], [-2.1, -13.83, 20.65], [-2.09, -8.15, 20.77], [-2.16, -13.52, 23.6], [-4.27, -0.15, 23.67], [-8.22, -9.79, 23.95], [-0.0, -5.26, 7.27], [-6.24, -6.95, 8.08], [-6.23, -1.34, 8.17], [-6.23, -6.76, 10.9], [-6.23, -1.07, 11.07], [-8.31, -3.09, 11.35], [-6.23, -0.71, 13.97], [-8.31, -2.75, 14.26], [-6.23, -4.78, 14.55], [-8.31, -2.38, 17.15], [-6.23, -4.42, 17.44], [0.0, -6.45, 17.73], [-6.24, -4.04, 20.36], [-8.26, -6.13, 20.61], [-0.04, -0.37, 20.93], [-0.03, -5.78, 23.49], [-2.03, -7.92, 23.54], [-6.31, -1.94, 24.36], [-6.24, -13.01, 7.27], [-4.16, -14.71, 8.08], [-4.16, -9.1, 8.17], [-4.15, -14.51, 10.9], [-4.16, -8.83, 11.07], [-6.23, -10.84, 11.35], [-4.16, -8.47, 13.97], [-6.23, -10.5, 14.26], [-4.16, -12.53, 14.55], [-6.23, -10.14, 17.15], [-4.16, -12.17, 17.44], [-6.23, -14.2, 17.73], [-4.17, -11.82, 20.38], [-6.26, -13.84, 20.66], [-6.16, -8.1, 20.98], [-6.25, -13.52, 23.63], [-0.04, -0.1, 23.8], [-4.02, -9.57, 24.63], [-7.51, -12.51, 46.34], [-0.34, -11.21, 45.61], [-2.29, -14.54, 45.37], [-6.15, -12.0, 45.28], [-8.05, -13.81, 45.01], [-5.04, -9.88, 44.22], [-1.08, -15.02, 44.18], [-3.8, -11.16, 43.51], [-1.73, -12.83, 43.16], [-6.23, -10.27, 42.91], [-4.21, -13.75, 42.89], [-7.26, -12.42, 41.87], [-3.1, -12.44, 42.04], [-0.19, -11.23, 41.09], [-2.24, -14.63, 40.97], [-6.05, -12.08, 40.53], [-8.05, -13.82, 40.6], [-5.1, -9.9, 39.73], [-0.97, -14.96, 39.71], [-3.82, -11.05, 38.91], [-1.81, -12.86, 38.83], [-6.31, -10.18, 38.39], [-4.3, -13.61, 38.46], [-7.27, -12.36, 37.58], [-3.09, -12.47, 37.55], [-0.23, -11.2, 36.76], [-2.26, -14.56, 36.69], [-6.05, -12.08, 36.24], [-8.05, -13.82, 36.31], [-5.1, -9.9, 35.44], [-0.97, -14.96, 35.42], [-3.82, -11.05, 34.62], [-1.81, -12.86, 34.54], [-6.31, -10.18, 34.1], [-4.3, -13.61, 34.17], [-7.27, -12.36, 33.29], [-3.09, -12.47, 33.26], [-0.23, -11.2, 32.47], [-2.25, -14.61, 32.36], [-6.03, -12.04, 31.99], [-8.06, -13.77, 31.97], [-5.07, -9.84, 31.14], [-0.95, -14.98, 31.13], [-3.99, -11.16, 30.2], [-1.97, -12.87, 30.1], [-6.44, -10.15, 29.97], [-4.43, -13.72, 29.62], [-7.12, -12.22, 29.02], [-3.25, -12.45, 28.88], [0.03, -10.89, 28.12], [-1.99, -14.57, 27.39], [-5.81, -11.87, 27.88], [-7.89, -13.55, 27.52], [-0.43, -14.94, 26.64], [-7.51, -2.17, 46.34], [-0.34, -0.87, 45.61], [-2.29, -4.2, 45.37], [-6.15, -1.66, 45.28], [-8.05, -3.47, 45.01], [-5.04, -15.05, 44.22], [-1.08, -4.68, 44.18], [-3.8, -0.82, 43.51], [-1.73, -2.49, 43.16], [-6.23, -15.44, 42.91], [-4.21, -3.41, 42.89], [-7.26, -2.08, 41.87], [-3.1, -2.1, 42.04], [-0.19, -0.89, 41.09], [-2.24, -4.29, 40.97], [-6.05, -1.74, 40.53], [-8.05, -3.48, 40.6], [-5.1, -15.07, 39.73], [-0.97, -4.62, 39.71], [-3.82, -0.71, 38.91], [-1.81, -2.52, 38.83], [-6.31, -15.35, 38.39], [-4.3, -3.27, 38.46], [-7.27, -2.02, 37.58], [-3.09, -2.13, 37.55], [-0.23, -0.86, 36.76], [-2.26, -4.22, 36.69], [-6.05, -1.74, 36.24], [-8.05, -3.48, 36.31], [-5.1, -15.07, 35.44], [-0.97, -4.62, 35.42], [-3.82, -0.71, 34.62], [-1.81, -2.52, 34.54], [-6.31, -15.35, 34.1], [-4.3, -3.27, 34.17], [-7.27, -2.02, 33.29], [-3.09, -2.13, 33.26], [-0.23, -0.86, 32.47], [-2.21, -4.26, 32.33], [-6.01, -1.67, 32.01], [-8.02, -3.43, 31.97], [-5.1, -15.06, 31.09], [-0.91, -4.63, 31.11], [-3.94, -0.76, 30.21], [-1.9, -2.43, 30.19], [-6.46, -15.41, 29.92], [-4.34, -3.34, 29.67], [-7.18, -2.01, 28.96], [-3.14, -2.11, 28.89], [-0.05, -0.66, 28.04], [-2.08, -4.34, 28.13], [-5.87, -1.68, 27.84], [-8.06, -3.29, 27.47], [-0.99, -4.44, 26.7], [-7.51, -7.34, 46.34], [-0.34, -6.04, 45.61], [-2.29, -9.37, 45.37], [-6.15, -6.83, 45.28], [-8.05, -8.64, 45.01], [-5.04, -4.71, 44.22], [-1.08, -9.85, 44.18], [-3.8, -5.99, 43.51], [-1.73, -7.66, 43.16], [-6.23, -5.1, 42.91], [-4.21, -8.58, 42.89], [-7.26, -7.25, 41.87], [-3.1, -7.27, 42.04], [-0.19, -6.06, 41.09], [-2.24, -9.46, 40.97], [-6.05, -6.91, 40.53], [-8.05, -8.65, 40.6], [-5.1, -4.73, 39.73], [-0.97, -9.79, 39.71], [-3.82, -5.88, 38.91], [-1.81, -7.69, 38.83], [-6.31, -5.01, 38.39], [-4.3, -8.44, 38.46], [-7.27, -7.19, 37.58], [-3.09, -7.3, 37.55], [-0.23, -6.03, 36.76], [-2.26, -9.39, 36.69], [-6.05, -6.91, 36.24], [-8.05, -8.65, 36.31], [-5.1, -4.73, 35.44], [-0.97, -9.79, 35.42], [-3.82, -5.88, 34.62], [-1.81, -7.69, 34.54], [-6.31, -5.01, 34.1], [-4.3, -8.44, 34.17], [-7.27, -7.19, 33.29], [-3.09, -7.3, 33.26], [-0.23, -6.03, 32.47], [-2.25, -9.43, 32.34], [-6.03, -6.89, 31.98], [-8.06, -8.6, 31.98], [-5.12, -4.75, 31.0], [-0.93, -9.8, 31.12], [-3.82, -5.94, 30.21], [-1.82, -7.61, 30.1], [-6.32, -5.13, 29.73], [-4.36, -8.49, 29.81], [-7.26, -7.57, 27.74], [-3.15, -7.32, 28.91], [-8.3, -6.01, 27.59], [-2.36, -9.63, 28.29], [-6.58, -7.34, 25.99], [-0.46, -8.51, 27.0], [-1.4, -10.31, 26.92]], "largest_force_eV_per_A": 0.124}, "notes_on_the_results": {"warnings": ["The slab of GeF₂ carries a field, by which its levels are put 0.24 eV lower at the interface than in its middle. The values are less sure for that.", "The joined cell has rearranged, moving an atom of F in GeF₂ by 1.8 Å, and another search could end elsewhere."]}, "run_times": ["structure search with the learned potential PET-MAD and D3 (234 atoms): 1,740 s on 16 vCPUs (AMD EPYC).", "r²SCAN+rVV10 potentials and edges of a bulk crystal in our DFT code, 2 runs (3 to 12 atoms): 5 to 6 s each on 16 vCPUs (AMD EPYC).", "HSE06 band edges of a bulk crystal in our DFT code, 2 runs (3 to 12 atoms): 6 to 11 s each on 16 vCPUs (AMD EPYC).", "r²SCAN+rVV10 relaxation of a slab in our DFT code, 3 runs (72 to 234 atoms): 62 to 1,674 s each on 16 vCPUs (AMD EPYC).", "r²SCAN+rVV10 single point of a slab in our DFT code (234 atoms): 385 s on 60 vCPUs (Intel Xeon).", "r²SCAN+rVV10 single point of a slab in our DFT code, 2 runs (72 to 162 atoms): 114 to 191 s each on 16 vCPUs (AMD EPYC, Intel Xeon)."]}